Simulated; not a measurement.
{"material": "Fm-3m NaBr(100) on R-3 CaPtF₆(11-20)", "family": "junctions of semiconductors and insulators", "design": {"substrate": "CaPtF6", "film": "NaBr", "fit": 1}, "method": "One abrupt interface between two stoichiometric slabs in vacuum, at 0 K, with the film strained to the substrate. Indices are on the axes of each space group's standard setting. Each crystal was relaxed beforehand in r²SCAN+rVV10 in VASP. The learned potential PET-MAD ranked its faces and endings, and with D3 chose the arrangement, and but for magnetic metals and some other magnets set the film's thinning and inner displacements and each slab's far face, which DFT holds as they are. r²SCAN+rVV10 in our DFT code (PAW, 480 eV, dipole correction) relaxed up to 6 Å on each side of the interface, and the same atoms of each slab alone, for up to three pairs of endings. The values are those of the pair with the highest work of separation less the cost of its two cuts, which is the potential's less what the bare slabs gain in DFT. Band edges are those of the unstrained bulk crystals in HSE06, plus any spin–orbit shift from r²SCAN in VASP, lined up by the atoms' potentials in each slab's middle, and followed to the interface along any field there.", "check_against_measurements": {"summary": "The valence offsets were compared with published measurements on 103 pairs, whatever face was measured, and the conduction offsets on 40, many of them derived from measured gaps. They were 0.91 and 0.93 eV off (root mean square). Half of the valence offsets were within 0.38 eV, but 19 missed by over 1 eV, and the worst by 3.9 eV. Sorted afterwards, those with a face that is said to be made neutral by a partly filled plane, or with a warning of a field, did no better than predicting no change, and those with a gap of over 6 eV were about 1.2 eV off. The work and the dipole are unchecked. About a fifth of the library was added after this comparison: most of its magnets, ordered alloys and semimetals, every crystal of over 24 atoms, and those with Pr, Nd or a noble gas.", "properties": {"valence offset": {"bar": "missed, with a mean error in a change of 0.92 eV, against a bar of 0.35 and 1.76 for predicting no change", "least_change_taken_as_resolved": "0.95 eV"}, "conduction offset": {"bar": "missed, with a mean error in a change of 0.70 eV, against a bar of 0.35 and 1.42 for predicting no change", "least_change_taken_as_resolved": "0.95 eV"}}}, "known_limit": "Our DFT code often warns that a k-mesh, which is shifted off Γ, lacks the crystal's symmetry. For 107 bulk crystals with that warning, the HSE06 gaps were within 0.1 eV of VASP's. Its effect on the slabs is untested.", "warnings": ["Nothing tests how far the two crystals would react in time, or whether this interface could be grown. Other faces, endings or oxygen contents can give very different values."], "caution": "Some of these results are doubtful; see the notes after them.", "substrate": {"formula": "CaPtF6", "space_group": "R-3", "lattice_lengths_A": [5.068, 5.068, 14.946], "face": "(11-20)", "cells_in_the_ending": 1, "outer_planes_before_relaxing": "F, F₂ at 0.8 Å, CaPt at 1.6 Å, F₃ at 2.4 Å (the cut goes through a plane of F₃, and leaves it partly filled, with F)", "on_the_relaxed_bare_face": "each element's outermost atom lies at a depth of 0.0 Å for F, 1.7 Å for Pt and 2.0 Å for Ca", "hse06_gap_eV": 4.65, "r2scan_rvv10_gap_without_spin_orbit_coupling_eV": 3.16, "spin_orbit_coupling_included": true, "bare_ionisation_energy_eV": 9.48, "bare_electron_affinity_eV": 4.84}, "film": {"formula": "NaBr", "space_group": "Fm-3m", "lattice_lengths_A": [5.89, 5.89, 5.89], "face": "(100)", "cells_in_the_ending": 1, "outer_planes_before_relaxing": "NaBr, NaBr at 2.9 Å", "on_the_relaxed_bare_face": "each element's outermost atom lies at a depth of 0.0 Å for Br and 0.1 Å for Na", "note": "The lattice lengths are the unstrained crystal's, and the bare levels the strained film's.", "hse06_gap_eV": 5.34, "r2scan_rvv10_gap_without_spin_orbit_coupling_eV": 5.01, "spin_orbit_coupling_included": true, "bare_ionisation_energy_eV": 6.89, "bare_electron_affinity_eV": 1.55}, "fit": "5 cells of NaBr(100) on 2 of CaPtF₆(11-20), with [001] along [1-10-1], in 87.5 Å² and 198 atoms; the film is strained by +2.9% and −2.0% in the plane and +0.1% along its normal", "values": {"valence_offset_eV": 2.01, "conduction_offset_eV": 2.71, "work_of_separation_J_per_m2": 0.39, "shortest_distance_across_A": 2.18, "interface_dipole_eV": -0.58, "alignment": "staggered (type II), with the lower conduction edge in CaPtF₆ and the higher valence edge in NaBr"}, "standard_errors": {}, "definitions": {"valence_offset_eV": "The film's valence edge less the substrate's.", "conduction_offset_eV": "The film's conduction edge less the substrate's.", "work_of_separation_J_per_m2": "The energy to part the interface into two relaxed slabs, with the film still strained.", "shortest_distance_across_A": "The shortest distance between an atom of the substrate and one of the film.", "interface_dipole_eV": "How far joining raises the film's levels against the substrate's, from where a common vacuum level puts them."}, "search": ["the learned potential PET-MAD, with D3's dispersion, relaxed 32 placings, and has a work of separation of 0.51 J/m² for this one", "CaPtF₆ ends, before relaxing and in one cell of its face, in F, F₂ at 0.8 Å, CaPt at 1.6 Å, F₃ at 2.4 Å (the cut goes through a plane of F₃, and leaves it partly filled, with F)", "NaBr ends, before relaxing and in one cell of its face, in NaBr, NaBr at 2.9 Å"], "other_endings": [], "bonding": "shortest distance across 2.18 Å (Na–F, the film's atom first); contacts within 1.17 times their covalent radii and 0.7 Å of both atoms' shortest: Na–F 4.6 per nm² at 2.18–2.43 Å, Br–Ca 2.3 per nm² at 2.88–3.05 Å", "structure": {"cell_A": [[5.777, 0.0, 0.0], [2.665, 15.137, 0.0], [0.0, 0.0, 53.76]], "symbols": "F F F Ca Pt F F F F F F Ca Pt F F F F F F Ca Pt F F F F F F Ca Pt F F F F F F Ca Pt F F F F F F Ca Pt F F F F F F Ca Pt F F F F F F Ca Pt F F F F F F Ca Pt F F F F F F Ca Pt F F F F F F Ca Pt F F F F F F Ca Pt F F F F F F Ca Pt F F F F F F Ca Pt F F F F F F Ca Pt F F F F F F Ca Pt F F F Na Br Na Br Na Br Na Br Na Br Na Br Na Br Na Br Na Br Na Br Na Br Na Br Na Br Na Br Na Br Na Br Na Br Na Br Na Br Na Br Na Br Na Br Na Br Na Br Na Br Na Br Na Br Na Br Na Br Na Br Na Br Na Br Na Br Na Br Na Br", "substrate_atoms": 128, "positions_from_the_learned_potential_A": [[3.4, 6.73, 6.82], [3.16, 1.84, 7.43], [6.0, 7.05, 7.59], [3.57, 3.83, 8.46], [4.31, 7.63, 8.25], [1.26, 0.66, 9.01], [4.12, 5.9, 9.12], [5.61, 3.25, 9.08], [3.93, 0.89, 9.76], [1.2, 5.45, 9.9], [2.4, 3.14, 10.16], [7.1, 7.58, 10.71], [0.67, 3.78, 10.77], [4.72, 4.4, 11.38], [5.98, 2.1, 11.59], [3.25, 6.92, 11.73], [1.54, 4.36, 12.39], [3.2, 1.72, 12.44], [5.93, 6.95, 12.57], [3.56, 3.78, 13.28], [4.22, 7.57, 13.28], [1.18, 0.62, 13.99], [3.89, 5.85, 14.14], [5.49, 3.12, 14.25], [3.84, 0.66, 14.84], [1.0, 5.5, 14.96], [2.37, 3.17, 15.1], [7.11, 7.57, 15.81], [6.44, 3.78, 15.81], [4.74, 4.4, 16.52], [6.11, 2.07, 16.67], [3.27, 6.91, 16.78], [1.62, 4.44, 17.38], [3.22, 1.72, 17.49], [5.93, 6.95, 17.64], [3.56, 3.78, 18.35], [4.22, 7.57, 18.35], [1.18, 0.62, 19.06], [3.89, 5.85, 19.2], [5.49, 3.12, 19.32], [3.84, 0.66, 19.91], [1.0, 5.5, 20.03], [2.37, 3.17, 20.17], [7.11, 7.57, 20.88], [6.44, 3.78, 20.88], [4.75, 4.38, 21.66], [6.1, 2.07, 21.74], [3.32, 7.01, 21.83], [1.66, 4.42, 22.42], [3.11, 1.68, 22.72], [5.96, 6.82, 22.76], [3.53, 3.74, 23.46], [4.26, 7.5, 23.44], [1.08, 0.4, 24.18], [3.5, 5.91, 24.34], [5.16, 2.55, 24.59], [3.56, 0.39, 25.23], [6.21, 5.23, 24.66], [2.11, 3.07, 25.1], [8.26, 15.13, 25.94], [6.17, 3.68, 25.8], [4.45, 4.3, 26.45], [6.09, 2.05, 26.93], [1.45, 4.94, 26.88], [4.74, 14.3, 6.82], [4.5, 9.41, 7.43], [7.33, 14.61, 7.59], [4.91, 11.4, 8.46], [2.98, 0.06, 8.25], [2.6, 8.23, 9.01], [5.45, 13.47, 9.12], [6.94, 10.82, 9.08], [5.26, 8.45, 9.76], [2.53, 13.01, 9.9], [3.73, 10.71, 10.16], [5.77, 0.01, 10.71], [2.01, 11.35, 10.77], [6.05, 11.97, 11.38], [7.32, 9.66, 11.59], [4.58, 14.48, 11.73], [2.88, 11.93, 12.39], [4.53, 9.29, 12.44], [7.26, 14.52, 12.57], [4.89, 11.35, 13.28], [5.55, 15.14, 13.28], [2.52, 8.19, 13.99], [5.22, 13.42, 14.14], [6.82, 10.69, 14.25], [5.18, 8.23, 14.84], [2.33, 13.07, 14.96], [3.7, 10.73, 15.1], [8.44, 15.14, 15.81], [7.78, 11.35, 15.81], [6.07, 11.97, 16.52], [7.44, 9.64, 16.67], [4.6, 14.48, 16.78], [2.95, 12.01, 17.38], [4.55, 9.29, 17.49], [7.26, 14.52, 17.64], [4.89, 11.35, 18.35], [5.55, 15.14, 18.35], [2.52, 8.19, 19.06], [5.22, 13.42, 19.2], [6.82, 10.69, 19.32], [5.18, 8.23, 19.91], [2.33, 13.07, 20.03], [3.7, 10.73, 20.17], [8.44, 15.14, 20.88], [7.78, 11.35, 20.88], [6.07, 11.98, 21.57], [1.71, 9.63, 21.72], [4.66, 14.53, 21.82], [2.97, 12.02, 22.43], [4.87, 9.12, 22.61], [7.25, 14.59, 22.81], [4.9, 11.28, 23.33], [5.49, 15.06, 23.48], [2.57, 8.23, 24.06], [5.22, 13.3, 24.26], [6.88, 10.79, 24.26], [5.25, 7.89, 25.1], [2.59, 12.93, 25.33], [3.77, 10.44, 25.06], [1.54, 7.07, 25.65], [2.13, 11.11, 25.87], [6.31, 11.83, 26.67], [1.71, 9.3, 26.49], [3.2, 11.35, 27.47], [5.48, 13.4, 46.81], [2.59, 13.4, 46.94], [2.6, 13.41, 43.95], [5.48, 13.4, 43.91], [5.48, 13.4, 40.98], [2.59, 13.4, 40.98], [2.59, 13.4, 38.03], [5.48, 13.4, 38.03], [5.48, 13.4, 35.08], [2.59, 13.4, 35.08], [2.58, 13.45, 31.94], [5.47, 13.4, 32.08], [5.03, 12.63, 28.22], [2.56, 14.07, 28.66], [5.66, 1.29, 46.81], [2.77, 1.29, 46.94], [2.78, 1.3, 43.95], [5.66, 1.29, 43.91], [5.66, 1.29, 40.98], [2.77, 1.29, 40.98], [2.77, 1.29, 38.03], [5.66, 1.29, 38.03], [5.66, 1.29, 35.08], [2.77, 1.29, 35.08], [2.82, 1.31, 31.89], [5.71, 1.26, 32.18], [5.82, 1.7, 29.25], [2.91, 1.42, 28.95], [5.57, 7.35, 46.81], [2.68, 7.35, 46.94], [2.69, 7.35, 43.95], [5.57, 7.35, 43.91], [5.57, 7.35, 40.98], [2.68, 7.35, 40.98], [2.68, 7.35, 38.03], [5.57, 7.35, 38.03], [5.57, 7.35, 35.08], [2.68, 7.35, 35.08], [2.66, 7.27, 32.1], [5.55, 7.37, 32.21], [5.48, 7.21, 29.33], [2.62, 7.14, 28.59], [2.73, 4.32, 46.81], [5.62, 4.32, 46.94], [5.62, 4.33, 43.95], [2.73, 4.32, 43.91], [2.72, 4.32, 40.98], [5.61, 4.32, 40.98], [5.61, 4.32, 38.03], [2.72, 4.32, 38.03], [2.72, 4.32, 35.08], [5.61, 4.32, 35.08], [5.62, 4.29, 32.23], [2.73, 4.34, 32.22], [3.05, 4.18, 28.33], [5.65, 4.46, 29.49], [2.64, 10.38, 46.81], [5.53, 10.37, 46.94], [5.54, 10.38, 43.95], [2.64, 10.37, 43.91], [2.63, 10.38, 40.98], [5.52, 10.38, 40.98], [5.52, 10.38, 38.03], [2.63, 10.38, 38.03], [2.63, 10.38, 35.08], [5.52, 10.38, 35.08], [5.5, 10.42, 32.14], [2.61, 10.35, 32.08], [2.52, 9.95, 29.02], [5.46, 10.03, 29.34]], "relaxed_positions_A": [[3.4, 6.73, 6.82], [3.16, 1.84, 7.43], [6.0, 7.05, 7.59], [3.57, 3.83, 8.46], [4.31, 7.63, 8.25], [1.26, 0.66, 9.01], [4.12, 5.9, 9.12], [5.61, 3.25, 9.08], [3.93, 0.89, 9.76], [1.2, 5.45, 9.9], [2.4, 3.14, 10.16], [7.1, 7.58, 10.71], [0.67, 3.78, 10.77], [4.72, 4.4, 11.38], [5.98, 2.1, 11.59], [3.25, 6.92, 11.73], [1.54, 4.36, 12.39], [3.2, 1.72, 12.44], [5.93, 6.95, 12.57], [3.56, 3.78, 13.28], [4.22, 7.57, 13.28], [1.18, 0.62, 13.99], [3.89, 5.85, 14.14], [5.49, 3.12, 14.25], [3.84, 0.66, 14.84], [1.0, 5.5, 14.96], [2.37, 3.17, 15.1], [7.11, 7.57, 15.81], [6.44, 3.78, 15.81], [4.74, 4.4, 16.52], [6.11, 2.07, 16.67], [3.27, 6.91, 16.78], [1.62, 4.44, 17.38], [3.22, 1.72, 17.49], [5.93, 6.95, 17.64], [3.56, 3.78, 18.35], [4.22, 7.57, 18.35], [1.18, 0.62, 19.06], [3.89, 5.85, 19.2], [5.49, 3.12, 19.32], [3.84, 0.66, 19.91], [1.0, 5.5, 20.03], [2.37, 3.17, 20.17], [7.11, 7.57, 20.88], [6.44, 3.78, 20.88], [4.76, 4.37, 21.64], [6.11, 2.07, 21.73], [3.29, 7.0, 21.82], [1.66, 4.42, 22.41], [3.15, 1.67, 22.67], [5.92, 6.84, 22.69], [3.54, 3.72, 23.46], [4.25, 7.49, 23.43], [1.13, 0.42, 24.21], [3.56, 5.87, 24.29], [5.23, 2.62, 24.5], [3.69, 0.41, 25.16], [6.31, 5.28, 24.66], [2.16, 3.05, 25.08], [8.34, 15.08, 26.01], [6.23, 3.7, 25.77], [4.51, 4.32, 26.38], [6.11, 2.06, 26.86], [1.52, 4.9, 26.88], [4.74, 14.3, 6.82], [4.5, 9.41, 7.43], [7.33, 14.61, 7.59], [4.91, 11.4, 8.46], [2.98, 0.06, 8.25], [2.6, 8.23, 9.01], [5.45, 13.47, 9.12], [6.94, 10.82, 9.08], [5.26, 8.45, 9.76], [2.53, 13.01, 9.9], [3.73, 10.71, 10.16], [5.77, 0.01, 10.71], [2.01, 11.35, 10.77], [6.05, 11.97, 11.38], [7.32, 9.66, 11.59], [4.58, 14.48, 11.73], [2.88, 11.93, 12.39], [4.53, 9.29, 12.44], [7.26, 14.52, 12.57], [4.89, 11.35, 13.28], [5.55, 15.14, 13.28], [2.52, 8.19, 13.99], [5.22, 13.42, 14.14], [6.82, 10.69, 14.25], [5.18, 8.23, 14.84], [2.33, 13.07, 14.96], [3.7, 10.73, 15.1], [8.44, 15.14, 15.81], [7.78, 11.35, 15.81], [6.07, 11.97, 16.52], [7.44, 9.64, 16.67], [4.6, 14.48, 16.78], [2.95, 12.01, 17.38], [4.55, 9.29, 17.49], [7.26, 14.52, 17.64], [4.89, 11.35, 18.35], [5.55, 15.14, 18.35], [2.52, 8.19, 19.06], [5.22, 13.42, 19.2], [6.82, 10.69, 19.32], [5.18, 8.23, 19.91], [2.33, 13.07, 20.03], [3.7, 10.73, 20.17], [8.44, 15.14, 20.88], [7.78, 11.35, 20.88], [6.07, 11.96, 21.57], [1.71, 9.63, 21.72], [4.63, 14.52, 21.83], [2.97, 12.03, 22.41], [4.8, 9.14, 22.6], [7.24, 14.55, 22.74], [4.87, 11.28, 23.37], [5.51, 15.06, 23.47], [2.55, 8.16, 24.09], [5.23, 13.32, 24.26], [6.86, 10.86, 24.21], [5.24, 7.89, 25.06], [2.59, 12.94, 25.31], [3.7, 10.41, 25.04], [1.52, 7.1, 25.77], [2.08, 11.13, 25.86], [6.28, 11.91, 26.66], [1.6, 9.33, 26.42], [3.12, 11.31, 27.47], [5.52, 13.38, 46.77], [2.63, 13.38, 46.9], [2.63, 13.39, 43.91], [5.52, 13.38, 43.88], [5.51, 13.38, 40.94], [2.62, 13.38, 40.94], [2.62, 13.38, 38.0], [5.51, 13.38, 38.0], [5.51, 13.38, 35.05], [2.62, 13.38, 35.05], [2.62, 13.44, 32.01], [5.51, 13.37, 31.89], [5.48, 12.89, 28.59], [2.64, 14.02, 28.68], [5.7, 1.27, 46.77], [2.81, 1.27, 46.9], [2.81, 1.28, 43.91], [5.7, 1.27, 43.88], [5.69, 1.27, 40.94], [2.8, 1.27, 40.94], [2.8, 1.27, 38.0], [5.69, 1.27, 38.0], [5.69, 1.27, 35.05], [2.8, 1.27, 35.05], [2.84, 1.29, 31.91], [5.72, 1.26, 32.12], [5.81, 1.68, 29.25], [2.93, 1.38, 28.9], [5.61, 7.33, 46.77], [2.72, 7.33, 46.9], [2.72, 7.33, 43.91], [5.61, 7.33, 43.88], [5.6, 7.33, 40.94], [2.71, 7.33, 40.94], [2.71, 7.33, 38.0], [5.6, 7.33, 38.0], [5.6, 7.33, 35.05], [2.71, 7.33, 35.05], [2.69, 7.24, 32.16], [5.58, 7.35, 32.19], [5.54, 7.26, 29.38], [2.67, 7.2, 28.59], [2.76, 4.3, 46.77], [5.65, 4.3, 46.9], [5.66, 4.31, 43.91], [2.76, 4.3, 43.88], [2.76, 4.3, 40.94], [5.65, 4.3, 40.94], [5.65, 4.3, 38.0], [2.76, 4.3, 38.0], [2.76, 4.3, 35.05], [5.65, 4.3, 35.05], [5.65, 4.28, 32.21], [2.76, 4.31, 32.11], [2.92, 4.22, 28.62], [5.67, 4.47, 29.43], [2.67, 10.36, 46.77], [5.56, 10.35, 46.9], [5.57, 10.36, 43.91], [2.67, 10.35, 43.88], [2.67, 10.36, 40.94], [5.56, 10.36, 40.94], [5.56, 10.36, 38.0], [2.67, 10.36, 38.0], [2.67, 10.36, 35.05], [5.56, 10.36, 35.05], [5.55, 10.39, 32.14], [2.66, 10.34, 32.08], [2.66, 10.03, 29.17], [5.57, 10.09, 29.31]], "largest_force_eV_per_A": 0.047}, "notes_on_the_results": {"warnings": ["Alone, the slab of CaPtF₆ has states deep in its gap, as a face that isn't fully reconstructed does. Its bare levels, the dipole and the work may therefore be far from a real surface's, and so may the line-up where the crystals hardly bond."]}, "run_times": ["structure search with the learned potential PET-MAD and D3 (198 atoms): 562 s on 16 vCPUs (AMD EPYC).", "r²SCAN+rVV10 potentials and edges of a bulk crystal in our DFT code, 2 runs (2 to 8 atoms): 4 to 10 s each on 16 vCPUs (AMD EPYC, Intel Xeon).", "HSE06 band edges of a bulk crystal in our DFT code, 2 runs (2 to 8 atoms): 5 to 7 s each on 16 vCPUs (AMD EPYC).", "r²SCAN+rVV10 relaxation of a slab in our DFT code, 3 runs (70 to 198 atoms): 41 to 1,715 s each on 16 vCPUs (Intel Xeon).", "r²SCAN+rVV10 single point of a slab in our DFT code, 3 runs (70 to 198 atoms): 46 to 431 s each on 16 vCPUs (Intel Xeon)."]}